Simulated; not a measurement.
{"material": "P-4m2 AlInAs₂(100) [zincblende (110)] on P-3m1 GeSb₄Te₇(0001)", "family": "junctions of semiconductors and insulators", "design": {"substrate": "GeSb4Te7", "film": "AlInAs2", "fit": 1}, "method": "Our DFT code. r²SCAN+rVV10 with PAW at 480 eV and a dipole correction, on two stoichiometric slabs that meet at one interface, in vacuum. A metal's slab is about 12 Å thick, and another's about 18 to 22 Å, or less in the densest crystals. The learned potential PET-MAD, with D3, thins the strained film, relaxes each slab's far face, and searches the placings of a few stored endings. It moves a magnetic metal, and some other magnets, only as a whole, and those thin as a usual metal does. For up to three pairs of endings, DFT then relaxes up to 6 Å on each side of the interface, with the rest of the film rigid, and the same atoms of each slab alone. The values are those of the pair with the highest work of separation less the cost of its two cuts, which is the potential's less what the bare slabs gain in DFT. Band edges are the unstrained bulk crystals' in HSE06, plus spin–orbit shifts from r²SCAN in VASP where an element is as heavy as Cu (in a magnet, only with Se, Br, Te or I). They are lined up by the atoms' potentials in each slab's middle, and followed to the interface along any field there. Where a metal's carriers enter r²SCAN's own bands, they are read just behind the relaxed atoms. The crystals were relaxed once beforehand in VASP's r²SCAN+rVV10, and PET-MAD ranked their faces.", "check_against_measurements": {"summary": "The valence offsets were compared with published measurements on 103 pairs, whatever face was measured, and the conduction offsets on 40, many of them derived from measured gaps. They were 0.91 and 0.93 eV off (root mean square). Half of the valence offsets were within 0.38 eV, but 19 missed by over 1 eV, and the worst by 3.9 eV. Sorted afterwards, those with a face that is said to be made neutral by a partly filled plane, or with a warning of a field, did no better than predicting no change, and those with a gap of over 6 eV were about 1.2 eV off. The work and the dipole are unchecked. About a fifth of the library was added after this comparison: most of its magnets, ordered alloys and semimetals, every crystal of over 24 atoms, and those with Pr, Nd or a noble gas.", "properties": {"valence offset": {"bar": "missed, with a mean error in a change of 0.92 eV, against a bar of 0.35 and 1.76 for predicting no change", "least_change_taken_as_resolved": "0.95 eV"}, "conduction offset": {"bar": "missed, with a mean error in a change of 0.70 eV, against a bar of 0.35 and 1.42 for predicting no change", "least_change_taken_as_resolved": "0.95 eV"}}}, "no_result": "The band edges of bulk GeSb₄Te₇ couldn't be calculated, so no DFT was run on the interface. The electrons did not reach self-consistency.", "run_times": ["r²SCAN+rVV10 potentials and edges of a bulk crystal in our DFT code, 2 runs (4 to 12 atoms): 4 to 17 s each on 16 vCPUs (AMD EPYC).", "HSE06 band edges of a bulk crystal in our DFT code, 2 runs (4 to 12 atoms): 7 to 36 s each on 16 vCPUs (AMD EPYC).", "structure search with the learned potential PET-MAD and D3 (264 atoms): 568 s on 16 vCPUs (AMD EPYC)."]}